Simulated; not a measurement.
{"series": "On the (110) face of a copper(I) halide, a metal atom takes 2 py", "what_changes": "the compound", "about": "These values are gathered from the members' own records, and the series may have further members that aren't given here. A pair of members is compared in the methods that have both. The methods disagree on it if two put it in opposite orders, each by more than any stated margin, and it's otherwise too close to tell if one is within that margin. Signs are counted likewise. A percentage is null where the mean size is within the margin. Agreement between methods doesn't show that they're right.", "quantities": [{"quantity": "the energy to take up the last ligand, in eV"}, {"quantity": "the energy for the atom to leave with its ligands, in eV"}, {"quantity": "the energy of the whole removal from this site, in eV"}, {"quantity": "the energy of the whole removal from the bulk crystal, in eV", "methods_and_checks": ["A model of a step in thermal atomic layer etching. Materials and reagents are varied systematically, so this pair needn't be a known or workable etch. Each value is the energy of its equation's right side less the left, so a large positive one is a very unfavourable step. What isn't in square brackets is a gas. Each gas is the one written molecule, though some would condense or form dimers, as those of Al and Ga do strongly. Plane-wave PAW DFT, with no zero-point terms. Learned potentials proposed the structures, r²SCAN+rVV10 converged them, and any other method is a single point on those. RPBE has no dispersion term, so can put a state that dispersion binds, as it does a large adsorbed molecule, far too high. This sort of step hasn't been checked against measurements on surfaces. With two or more ligands on the atom, one search alone can miss a far lower form. "], "members": [{"member": "CuBr", "note": "[Cu's share of the crystal] + 2 pyridine → CuBr(py)₂. Its own record lists a doubt.", "r²SCAN+rVV10": -0.11, "HSE06-D3(BJ)": 0.33, "rev-vdW-DF2": -0.2, "RPBE": -0.4, "ωB97M-V": 0.15}, {"member": "CuCl", "note": "[Cu's share of the crystal] + 2 pyridine → CuCl(py)₂. Its own record lists a doubt.", "r²SCAN+rVV10": -0.08, "HSE06-D3(BJ)": 0.3, "rev-vdW-DF2": -0.2, "RPBE": -0.42, "ωB97M-V": 0.2}, {"member": "CuI", "note": "[Cu's share of the crystal] + 2 pyridine → CuI(py)₂. Its own record lists a doubt.", "r²SCAN+rVV10": 0.01, "HSE06-D3(BJ)": 0.52, "rev-vdW-DF2": -0.05, "RPBE": -0.27, "ωB97M-V": 0.25}], "agreement": {"margin": 0.03, "all methods but RPBE": {"on_each_member's_sign": {"agree": 0, "disagree": 3}, "on_each_pair's_order": {"agree": 2, "disagree": 0, "too_close_to_tell": 1}}, "all methods": {"on_each_member's_sign": {"agree": 0, "disagree": 3}, "on_each_pair's_order": {"agree": 2, "disagree": 0, "too_close_to_tell": 1}}, "HSE06-D3(BJ) against r²SCAN+rVV10": {"on_each_member's_sign": {"agree": 0, "disagree": 2, "too_close_to_tell": 1}, "on_each_pair's_order": {"agree": 2, "disagree": 0, "too_close_to_tell": 1}, "mean_difference": 0.443, "mean_absolute_difference_as_percent_of_the_mean_size": 665.0, "mean_absolute_difference_in_changes_between_members_as_percent_of_their_mean_size": 108.3}, "rev-vdW-DF2 against r²SCAN+rVV10": {"on_each_member's_sign": {"agree": 2, "disagree": 0, "too_close_to_tell": 1}, "on_each_pair's_order": {"agree": 2, "disagree": 0, "too_close_to_tell": 1}, "mean_difference": -0.09, "mean_absolute_difference_as_percent_of_the_mean_size": 135.0, "mean_absolute_difference_in_changes_between_members_as_percent_of_their_mean_size": 50.0}, "ωB97M-V against r²SCAN+rVV10": {"on_each_member's_sign": {"agree": 0, "disagree": 2, "too_close_to_tell": 1}, "on_each_pair's_order": {"agree": 2, "disagree": 0, "too_close_to_tell": 1}, "mean_difference": 0.26, "mean_absolute_difference_as_percent_of_the_mean_size": 390.0, "mean_absolute_difference_in_changes_between_members_as_percent_of_their_mean_size": 33.3}, "RPBE against r²SCAN+rVV10": {"on_each_member's_sign": {"agree": 2, "disagree": 0, "too_close_to_tell": 1}, "on_each_pair's_order": {"agree": 2, "disagree": 0, "too_close_to_tell": 1}, "mean_difference": -0.303, "mean_absolute_difference_as_percent_of_the_mean_size": 455.0, "mean_absolute_difference_in_changes_between_members_as_percent_of_their_mean_size": 50.0}}}]}